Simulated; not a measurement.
{"material": "Imm2 Cu₂SnTe₃(010) on Pmc2₁ AlInN₂(100) [wurtzite (11-20)]", "family": "metals on semiconductors and insulators", "design": {"substrate": "AlInN2", "film": "Cu2SnTe3", "fit": 1}, "method": "One abrupt interface between two stoichiometric slabs in vacuum, at 0 K, with the film strained to the substrate. Indices are on the axes of each space group's standard setting. Each crystal was relaxed beforehand in r²SCAN+rVV10 in VASP. The learned potential PET-MAD ranked its faces and endings, and with D3 chose the arrangement, and but for magnetic metals and some other magnets set the film's thinning and inner displacements and each slab's far face, which DFT holds as they are. r²SCAN+rVV10 in our DFT code (PAW, 480 eV, dipole correction) relaxed up to 6 Å on each side of the interface, and the same atoms of each slab alone, for up to three pairs of endings. The values are those of the pair with the highest work of separation less the cost of its two cuts, which is the potential's less what the bare slabs gain in DFT. Band edges are those of the unstrained bulk crystals in HSE06, plus any spin–orbit shift from r²SCAN in VASP, lined up by the atoms' potentials in each slab's middle, and followed to the interface along any field there.", "check_against_measurements": {"summary": "The barriers were compared with published measurements on 249 pairs, whatever face was measured and with a pair's two barriers related by its measured gap, and were 0.45 eV off for electrons and 0.53 for holes (root mean square), with the largest misses on wide gaps. Their differences between two substrates under one metal beat predicting none, though for electrons only narrowly without the gaps of over 5 eV, but those between two metals on one substrate didn't: they were 0.44 eV off against 0.38, though 70% of those measured at 0.2 eV or more had the right sign. The works were compared with those of 62 pairs, mostly from liquid drops on ceramics or glass and then raised by 28% (the median by which the solid metals' calculated surface energies exceed their liquids' measured surface tensions), and were 0.76 J/m² too high on average, most of all on nitrides, SiC and diamond, and their differences were worse than predicting none (1.04 against 0.54 J/m²). The dipole is unchecked. Where two metals' barriers were calculated to differ by 0.65 eV or more, the measured difference was typically a third of that, so a ranking of metals is the calculation's, and may not hold in real contacts. The 25 electron barriers that were calculated at 0.6 eV or less, with 1.5 eV or more for holes, were 0.5 eV too low on average. About a fifth of the library was added after this comparison: most of its magnets, ordered alloys and semimetals, every crystal of over 24 atoms, and those with Pr, Nd or a noble gas. Eleven electron barriers with those metals, seven of them Cr's, were then 0.77 eV off, or 0.43 without Cr on BN, which was 2.2 eV too low. Three more were stopped unfinished.", "properties": {"electron barrier": {"bar": "missed, with an error in a change of substrate of 0.63 eV, against a bar of 0.40 and 1.31 for predicting no change", "least_change_taken_as_resolved": "0.65 eV"}, "hole barrier": {"bar": "missed, with an error in a change of substrate of 0.80 eV, against a bar of 0.40 and 1.71 for predicting no change", "least_change_taken_as_resolved": "0.8 eV"}}, "failed": {"a barrier's change between two metals on one substrate": "an error of 0.44 eV, against a bar of 0.40 and 0.38 for predicting no change", "work of separation": "an error in a change of 1.04 J/m², against a bar of 0.45 and 0.54 for predicting no change"}}, "known_limit": "Against measurements of liquid metals on crystals with a gap, this method's works of separation did worse than predicting no change. They are those of ideal, clean faces, and can be many times the measured ones, above all on diamond, SiC and nitrides.", "warnings": ["Under this face, AlInN₂'s ordered cell has planes with unlike shares of In and Al, where a random alloy's are alike. So its bare levels and the values belong to this ordering and ending, and needn't be the alloy's.", "AlInN₂ is a small ordered cell, which stands for a crystal whose mixed atoms are usually disordered. Its gap and band edges may differ from a random one's by a few tenths of an eV.", "Nothing tests how far the two crystals would react in time, or whether this interface could be grown. Other faces, endings or oxygen contents can give very different values."], "caution": "Some of these results are doubtful; see the notes after them.", "substrate": {"formula": "AlInN2", "space_group": "Pmc2_1", "lattice_lengths_A": [3.288, 5.762, 5.368], "face": "(100)", "cells_in_the_ending": 1, "outer_planes_before_relaxing": "In₂N₂, Al₂N₂ at 1.6 Å", "on_the_relaxed_bare_face": "each element's outermost atom lies at a depth of 0.0 Å for N, 0.0 Å for In and 1.6 Å for Al", "hse06_gap_eV": 2.51, "r2scan_rvv10_gap_without_spin_orbit_coupling_eV": 1.75, "spin_orbit_coupling_included": true, "bare_ionisation_energy_eV": 5.72, "bare_electron_affinity_eV": 3.2}, "film": {"formula": "Cu2SnTe3", "space_group": "Imm2", "lattice_lengths_A": [4.349, 12.919, 6.039], "face": "(010)", "cells_in_the_ending": 1, "outer_planes_before_relaxing": "CuTe, SnTe at 2.3 Å", "on_the_relaxed_bare_face": "each element's outermost atom lies at a depth of 0.0 Å for Te, 0.8 Å for Cu and 2.5 Å for Sn", "note": "The lattice lengths are the unstrained crystal's, and the bare levels the strained film's.", "bare_work_function_eV": 4.44}, "fit": "5 cells of Cu₂SnTe₃(010) on 4 of AlInN₂(100), with [001] along [010], in 123.7 Å² and 252 atoms; the film is strained by −1.3% and −4.6% in the plane and +3.0% along its normal", "values": {"electron_barrier_eV": 0.66, "hole_barrier_eV": 1.85, "work_of_separation_J_per_m2": 0.98, "shortest_distance_across_A": 1.93, "interface_dipole_eV": 0.58}, "standard_errors": {"electron_barrier_eV": 0.07, "hole_barrier_eV": 0.07, "interface_dipole_eV": 0.07}, "definitions": {"electron_barrier_eV": "The substrate's conduction edge less the Fermi level.", "hole_barrier_eV": "The Fermi level less the substrate's valence edge.", "work_of_separation_J_per_m2": "The energy to part the interface into two relaxed slabs, with the film still strained.", "shortest_distance_across_A": "The shortest distance between an atom of the substrate and one of the film.", "interface_dipole_eV": "How far joining raises the film's levels against the substrate's, from where a common vacuum level puts them.", "standard_errors": "Rough allowances for tied endings, a field in a slab, charge in r²SCAN's bands or a semimetal's gap on the k-mesh. They aren't statistical, and leave out the method's own error."}, "search": ["the learned potential PET-MAD, with D3's dispersion, relaxed 32 placings of 2 pairs of endings, and has a work of separation of 0.97 J/m² for this one", "AlInN₂ ends, before relaxing and in one cell of its face, in In₂N₂, Al₂N₂ at 1.6 Å", "Cu₂SnTe₃ ends, before relaxing and in one cell of its face, in CuTe, SnTe at 2.3 Å", "AlInN₂'s indices are on its ordered cell's axes, and its (100) is the (11-20) face of its parent wurtzite"], "other_endings": ["in the same DFT with AlInN₂ ending in Al₂N₂, In₂N₂ at 1.6 Å, which ranks 0.22 J/m² behind: electron barrier 0.33 eV, hole barrier 2.18 eV, dipole −0.17 eV and work of separation 0.75 J/m², with a bare ionisation energy of 6.79 eV for AlInN₂ and Cu–N nearest across (its joined cell's furthest atom, of Cu, moved 0.56 Å)"], "bonding": "shortest distance across 1.93 Å (Cu–N, the film's atom first); contacts within 1.17 times their covalent radii and 0.7 Å of both atoms' shortest: Cu–N 1.6 per nm² at 1.93–1.95 Å, Te–N 2.4 per nm² at 2.16–2.19 Å, Cu–In 2.4 per nm² at 2.72–2.89 Å, Te–In 2.4 per nm² at 3.04–3.19 Å", "structure": {"cell_A": [[0.0, 5.762, 0.0], [-21.473, 0.0, 0.0], [0.0, 0.0, 46.08]], "symbols": "Al Al N N In In N N Al Al N N In In N N Al Al N N In In N N Al Al N N In In N N Al Al N N In In N N Al Al N N In In N N Al Al N N In In N N Al Al N N In In N N Al Al N N In In N N Al Al N N In In N N Al Al N N In In N N Al Al N N In In N N Al Al N N In In N N Al Al N N In In N N Al Al N N In In N N Al Al N N In In N N Al Al N N In In N N Al Al N N In In N N Al Al N N In In N N Al Al N N In In N N Al Al N N In In N N Al Al N N In In N N Al Al N N In In N N Al Al N N In In N N Te Cu Sn Te Cu Te Te Cu Sn Te Cu Te Te Cu Sn Te Cu Te Te Cu Sn Te Cu Te Te Cu Sn Te Cu Te Te Cu Sn Te Cu Te Te Cu Sn Te Cu Te Te Cu Sn Te Cu Te Te Cu Sn Te Cu Te Te Cu Sn Te Cu Te", "substrate_atoms": 192, "positions_from_the_learned_potential_A": [[-13.35, 3.59, 7.38], [-16.03, 2.18, 7.38], [-11.6, 3.67, 7.06], [-14.28, 2.1, 7.07], [-16.13, 4.79, 8.65], [-13.45, 0.98, 8.65], [-13.96, 4.67, 8.77], [-11.27, 1.09, 8.77], [-13.4, 3.79, 10.41], [-16.09, 1.97, 10.41], [-11.52, 3.68, 10.36], [-14.2, 2.08, 10.36], [-16.1, 4.75, 12.02], [-13.42, 1.01, 12.02], [-13.92, 4.67, 12.02], [-11.24, 1.09, 12.02], [-13.41, 3.81, 13.67], [-16.09, 1.96, 13.67], [-11.53, 3.65, 13.67], [-14.22, 2.11, 13.67], [-16.1, 4.75, 15.31], [-13.42, 1.01, 15.31], [-13.92, 4.67, 15.31], [-11.24, 1.09, 15.31], [-13.41, 3.81, 16.95], [-16.09, 1.96, 16.95], [-11.53, 3.65, 16.95], [-14.22, 2.11, 16.95], [-16.1, 4.75, 18.6], [-13.42, 1.01, 18.6], [-13.92, 4.67, 18.6], [-11.24, 1.09, 18.6], [-13.41, 3.81, 20.24], [-16.09, 1.96, 20.24], [-11.53, 3.65, 20.24], [-14.22, 2.11, 20.24], [-16.16, 4.74, 21.92], [-13.42, 0.99, 21.87], [-13.96, 4.67, 21.87], [-11.24, 1.07, 21.84], [-13.41, 3.78, 23.44], [-16.09, 1.89, 23.49], [-11.54, 3.61, 23.51], [-14.22, 2.1, 23.51], [-16.11, 4.67, 25.24], [-13.41, 1.06, 25.18], [-13.93, 4.69, 25.07], [-11.33, 1.01, 25.0], [-7.98, 3.59, 7.38], [-10.66, 2.18, 7.38], [-6.23, 3.67, 7.06], [-8.91, 2.1, 7.07], [-10.76, 4.79, 8.65], [-8.08, 0.98, 8.65], [-8.59, 4.67, 8.77], [-5.9, 1.09, 8.77], [-8.04, 3.79, 10.41], [-10.72, 1.97, 10.41], [-6.15, 3.68, 10.36], [-8.83, 2.08, 10.36], [-10.73, 4.75, 12.02], [-8.05, 1.01, 12.02], [-8.55, 4.67, 12.02], [-5.87, 1.09, 12.02], [-8.04, 3.81, 13.67], [-10.73, 1.96, 13.67], [-6.16, 3.65, 13.67], [-8.85, 2.11, 13.67], [-10.73, 4.75, 15.31], [-8.05, 1.01, 15.31], [-8.55, 4.67, 15.31], [-5.87, 1.09, 15.31], [-8.04, 3.81, 16.95], [-10.73, 1.96, 16.95], [-6.16, 3.65, 16.95], [-8.85, 2.11, 16.95], [-10.73, 4.75, 18.6], [-8.05, 1.01, 18.6], [-8.55, 4.67, 18.6], [-5.87, 1.09, 18.6], [-8.04, 3.81, 20.24], [-10.73, 1.96, 20.24], [-6.16, 3.65, 20.24], [-8.85, 2.11, 20.24], [-10.74, 4.74, 21.87], [-8.06, 0.99, 21.87], [-8.56, 4.65, 21.87], [-5.89, 1.05, 21.82], [-8.06, 3.75, 23.47], [-10.74, 1.9, 23.5], [-6.2, 3.56, 23.57], [-8.86, 2.05, 23.54], [-10.81, 4.81, 25.1], [-7.96, 1.0, 25.19], [-8.65, 4.68, 25.04], [-5.88, 0.85, 24.95], [-2.61, 3.59, 7.38], [-5.29, 2.18, 7.38], [-0.86, 3.67, 7.06], [-3.54, 2.1, 7.07], [-5.39, 4.79, 8.65], [-2.71, 0.98, 8.65], [-3.22, 4.67, 8.77], [-0.54, 1.09, 8.77], [-2.67, 3.79, 10.41], [-5.35, 1.97, 10.41], [-0.78, 3.68, 10.36], [-3.47, 2.08, 10.36], [-5.36, 4.75, 12.02], [-2.68, 1.01, 12.02], [-3.18, 4.67, 12.02], [-0.5, 1.09, 12.02], [-2.67, 3.81, 13.67], [-5.36, 1.96, 13.67], [-0.8, 3.65, 13.67], [-3.48, 2.11, 13.67], [-5.36, 4.75, 15.31], [-2.68, 1.01, 15.31], [-3.18, 4.67, 15.31], [-0.5, 1.09, 15.31], [-2.67, 3.81, 16.95], [-5.36, 1.96, 16.95], [-0.8, 3.65, 16.95], [-3.48, 2.11, 16.95], [-5.36, 4.75, 18.6], [-2.68, 1.01, 18.6], [-3.18, 4.67, 18.6], [-0.5, 1.09, 18.6], [-2.67, 3.81, 20.24], [-5.36, 1.96, 20.24], [-0.8, 3.65, 20.24], [-3.48, 2.11, 20.24], [-5.4, 4.72, 21.92], [-2.7, 1.0, 21.89], [-3.21, 4.67, 21.88], [-0.51, 1.09, 21.86], [-2.69, 3.81, 23.49], [-5.4, 1.86, 23.47], [-0.81, 3.68, 23.51], [-3.53, 2.12, 23.53], [-5.39, 4.6, 25.27], [-3.01, 1.0, 25.25], [-3.21, 4.65, 25.14], [-0.78, 1.06, 24.98], [-18.71, 3.59, 7.38], [-21.4, 2.18, 7.38], [-16.96, 3.67, 7.06], [-19.65, 2.1, 7.07], [-0.03, 4.79, 8.65], [-18.81, 0.98, 8.65], [-19.32, 4.67, 8.77], [-16.64, 1.09, 8.77], [-18.77, 3.79, 10.41], [-21.46, 1.97, 10.41], [-16.89, 3.68, 10.36], [-19.57, 2.08, 10.36], [-21.47, 4.75, 12.02], [-18.78, 1.01, 12.02], [-19.29, 4.67, 12.02], [-16.6, 1.09, 12.02], [-18.78, 3.81, 13.67], [-21.46, 1.96, 13.67], [-16.9, 3.65, 13.67], [-19.58, 2.11, 13.67], [-21.47, 4.75, 15.31], [-18.78, 1.01, 15.31], [-19.29, 4.67, 15.31], [-16.6, 1.09, 15.31], [-18.78, 3.81, 16.95], [-21.46, 1.96, 16.95], [-16.9, 3.65, 16.95], [-19.58, 2.11, 16.95], [-21.47, 4.75, 18.6], [-18.78, 1.01, 18.6], [-19.29, 4.67, 18.6], [-16.6, 1.09, 18.6], [-18.78, 3.81, 20.24], [-21.46, 1.96, 20.24], [-16.9, 3.65, 20.24], [-19.58, 2.11, 20.24], [-21.46, 4.77, 21.87], [-18.81, 1.04, 21.93], [-19.28, 4.68, 21.91], [-16.63, 1.08, 21.84], [-18.82, 3.85, 23.59], [-0.04, 1.98, 23.47], [-16.94, 3.59, 23.61], [-19.63, 2.15, 23.64], [-0.09, 4.78, 25.18], [-18.62, 1.1, 25.22], [-19.41, 4.85, 25.15], [-16.56, 0.9, 24.98], [-15.01, 5.43, 39.02], [-12.86, 0.75, 38.28], [-15.01, 4.29, 36.52], [-17.16, 2.44, 36.43], [-17.15, 1.21, 34.2], [-15.0, 5.66, 34.08], [-17.23, 2.84, 32.18], [-15.0, 4.04, 32.11], [-12.72, 1.63, 29.5], [-14.96, 5.49, 29.97], [-15.41, 4.05, 27.97], [-13.27, 3.5, 26.78], [-19.31, 5.43, 39.02], [-17.16, 0.75, 38.28], [-19.31, 4.29, 36.52], [-21.45, 2.44, 36.43], [-21.45, 1.21, 34.2], [-19.3, 5.66, 34.08], [-21.42, 2.85, 32.34], [-19.34, 4.22, 31.91], [-17.22, 1.38, 29.83], [-19.54, 5.51, 29.58], [-19.36, 4.82, 27.07], [-17.61, 2.96, 27.53], [-2.13, 5.43, 39.02], [-21.45, 0.75, 38.28], [-2.13, 4.29, 36.52], [-4.28, 2.44, 36.43], [-4.27, 1.21, 34.2], [-2.12, 5.66, 34.08], [-4.21, 2.78, 32.18], [-2.07, 4.17, 32.01], [-0.07, 1.88, 29.72], [-1.87, 5.32, 29.73], [-2.15, 3.74, 26.48], [-0.19, 2.12, 26.74], [-6.42, 5.43, 39.02], [-4.27, 0.75, 38.28], [-6.42, 4.29, 36.52], [-8.57, 2.44, 36.43], [-8.56, 1.21, 34.2], [-6.41, 5.66, 34.08], [-8.59, 2.65, 32.1], [-6.44, 3.98, 32.16], [-4.14, 1.11, 29.97], [-6.44, 5.26, 29.92], [-6.28, 3.89, 27.77], [-4.17, 2.54, 27.59], [-10.72, 5.43, 39.02], [-8.57, 0.75, 38.28], [-10.72, 4.29, 36.52], [-12.87, 2.44, 36.43], [-12.86, 1.21, 34.2], [-10.71, 5.66, 34.08], [-12.85, 2.7, 32.12], [-10.7, 4.04, 32.11], [-8.52, 1.51, 29.5], [-10.71, 5.35, 29.87], [-10.92, 4.0, 27.71], [-8.54, 3.39, 26.79]], "relaxed_positions_A": [[-13.35, 3.59, 7.38], [-16.03, 2.18, 7.38], [-11.6, 3.67, 7.06], [-14.28, 2.1, 7.07], [-16.13, 4.79, 8.65], [-13.45, 0.98, 8.65], [-13.96, 4.67, 8.77], [-11.27, 1.09, 8.77], [-13.4, 3.79, 10.41], [-16.09, 1.97, 10.41], [-11.52, 3.68, 10.36], [-14.2, 2.08, 10.36], [-16.1, 4.75, 12.02], [-13.42, 1.01, 12.02], [-13.92, 4.67, 12.02], [-11.24, 1.09, 12.02], [-13.41, 3.81, 13.67], [-16.09, 1.96, 13.67], [-11.53, 3.65, 13.67], [-14.22, 2.11, 13.67], [-16.1, 4.75, 15.31], [-13.42, 1.01, 15.31], [-13.92, 4.67, 15.31], [-11.24, 1.09, 15.31], [-13.41, 3.81, 16.95], [-16.09, 1.96, 16.95], [-11.53, 3.65, 16.95], [-14.22, 2.11, 16.95], [-16.1, 4.75, 18.6], [-13.42, 1.01, 18.6], [-13.92, 4.67, 18.6], [-11.24, 1.09, 18.6], [-13.41, 3.81, 20.24], [-16.09, 1.96, 20.24], [-11.53, 3.65, 20.24], [-14.22, 2.11, 20.24], [-16.16, 4.73, 21.94], [-13.42, 0.99, 21.88], [-13.96, 4.66, 21.87], [-11.24, 1.06, 21.83], [-13.42, 3.77, 23.45], [-16.1, 1.88, 23.49], [-11.56, 3.58, 23.52], [-14.24, 2.09, 23.52], [-16.14, 4.66, 25.25], [-13.43, 1.03, 25.19], [-13.95, 4.66, 25.1], [-11.34, 0.97, 25.0], [-7.98, 3.59, 7.38], [-10.66, 2.18, 7.38], [-6.23, 3.67, 7.06], [-8.91, 2.1, 7.07], [-10.76, 4.79, 8.65], [-8.08, 0.98, 8.65], [-8.59, 4.67, 8.77], [-5.9, 1.09, 8.77], [-8.04, 3.79, 10.41], [-10.72, 1.97, 10.41], [-6.15, 3.68, 10.36], [-8.83, 2.08, 10.36], [-10.73, 4.75, 12.02], [-8.05, 1.01, 12.02], [-8.55, 4.67, 12.02], [-5.87, 1.09, 12.02], [-8.04, 3.81, 13.67], [-10.73, 1.96, 13.67], [-6.16, 3.65, 13.67], [-8.85, 2.11, 13.67], [-10.73, 4.75, 15.31], [-8.05, 1.01, 15.31], [-8.55, 4.67, 15.31], [-5.87, 1.09, 15.31], [-8.04, 3.81, 16.95], [-10.73, 1.96, 16.95], [-6.16, 3.65, 16.95], [-8.85, 2.11, 16.95], [-10.73, 4.75, 18.6], [-8.05, 1.01, 18.6], [-8.55, 4.67, 18.6], [-5.87, 1.09, 18.6], [-8.04, 3.81, 20.24], [-10.73, 1.96, 20.24], [-6.16, 3.65, 20.24], [-8.85, 2.11, 20.24], [-10.74, 4.73, 21.89], [-8.05, 0.99, 21.88], [-8.56, 4.65, 21.88], [-5.88, 1.05, 21.82], [-8.06, 3.74, 23.49], [-10.75, 1.88, 23.51], [-6.2, 3.56, 23.59], [-8.87, 2.05, 23.55], [-10.83, 4.76, 25.13], [-7.99, 0.97, 25.2], [-8.67, 4.65, 25.07], [-5.92, 0.83, 24.94], [-2.61, 3.59, 7.38], [-5.29, 2.18, 7.38], [-0.86, 3.67, 7.06], [-3.54, 2.1, 7.07], [-5.39, 4.79, 8.65], [-2.71, 0.98, 8.65], [-3.22, 4.67, 8.77], [-0.54, 1.09, 8.77], [-2.67, 3.79, 10.41], [-5.35, 1.97, 10.41], [-0.78, 3.68, 10.36], [-3.47, 2.08, 10.36], [-5.36, 4.75, 12.02], [-2.68, 1.01, 12.02], [-3.18, 4.67, 12.02], [-0.5, 1.09, 12.02], [-2.67, 3.81, 13.67], [-5.36, 1.96, 13.67], [-0.8, 3.65, 13.67], [-3.48, 2.11, 13.67], [-5.36, 4.75, 15.31], [-2.68, 1.01, 15.31], [-3.18, 4.67, 15.31], [-0.5, 1.09, 15.31], [-2.67, 3.81, 16.95], [-5.36, 1.96, 16.95], [-0.8, 3.65, 16.95], [-3.48, 2.11, 16.95], [-5.36, 4.75, 18.6], [-2.68, 1.01, 18.6], [-3.18, 4.67, 18.6], [-0.5, 1.09, 18.6], [-2.67, 3.81, 20.24], [-5.36, 1.96, 20.24], [-0.8, 3.65, 20.24], [-3.48, 2.11, 20.24], [-5.4, 4.71, 21.94], [-2.7, 1.01, 21.9], [-3.21, 4.67, 21.87], [-0.51, 1.09, 21.85], [-2.7, 3.81, 23.5], [-5.41, 1.86, 23.49], [-0.82, 3.67, 23.52], [-3.53, 2.12, 23.54], [-5.39, 4.6, 25.29], [-2.97, 1.01, 25.26], [-3.22, 4.67, 25.13], [-0.78, 1.04, 24.96], [-18.71, 3.59, 7.38], [-21.4, 2.18, 7.38], [-16.96, 3.67, 7.06], [-19.65, 2.1, 7.07], [-0.03, 4.79, 8.65], [-18.81, 0.98, 8.65], [-19.32, 4.67, 8.77], [-16.64, 1.09, 8.77], [-18.77, 3.79, 10.41], [-21.46, 1.97, 10.41], [-16.89, 3.68, 10.36], [-19.57, 2.08, 10.36], [-21.47, 4.75, 12.02], [-18.78, 1.01, 12.02], [-19.29, 4.67, 12.02], [-16.6, 1.09, 12.02], [-18.78, 3.81, 13.67], [-21.46, 1.96, 13.67], [-16.9, 3.65, 13.67], [-19.58, 2.11, 13.67], [-21.47, 4.75, 15.31], [-18.78, 1.01, 15.31], [-19.29, 4.67, 15.31], [-16.6, 1.09, 15.31], [-18.78, 3.81, 16.95], [-21.46, 1.96, 16.95], [-16.9, 3.65, 16.95], [-19.58, 2.11, 16.95], [-21.47, 4.75, 18.6], [-18.78, 1.01, 18.6], [-19.29, 4.67, 18.6], [-16.6, 1.09, 18.6], [-18.78, 3.81, 20.24], [-21.46, 1.96, 20.24], [-16.9, 3.65, 20.24], [-19.58, 2.11, 20.24], [-21.46, 4.76, 21.88], [-18.8, 1.05, 21.94], [-19.28, 4.68, 21.9], [-16.63, 1.08, 21.83], [-18.82, 3.86, 23.59], [-0.04, 1.97, 23.47], [-16.94, 3.58, 23.61], [-19.63, 2.15, 23.64], [-0.08, 4.76, 25.21], [-18.64, 1.13, 25.25], [-19.41, 4.86, 25.12], [-16.58, 0.89, 24.97], [-15.01, 5.47, 39.0], [-12.86, 0.78, 38.27], [-15.0, 4.32, 36.51], [-17.15, 2.48, 36.41], [-17.14, 1.25, 34.18], [-15.0, 5.7, 34.06], [-17.22, 2.89, 32.18], [-14.99, 4.08, 32.09], [-12.71, 1.7, 29.5], [-14.92, 5.54, 29.96], [-15.43, 4.09, 28.0], [-13.31, 3.46, 26.82], [-19.3, 5.47, 39.0], [-17.15, 0.78, 38.27], [-19.3, 4.32, 36.51], [-21.45, 2.48, 36.41], [-21.44, 1.25, 34.18], [-19.29, 5.7, 34.06], [-21.42, 2.89, 32.35], [-19.34, 4.25, 31.89], [-17.25, 1.38, 29.87], [-19.57, 5.51, 29.59], [-19.35, 4.82, 27.06], [-17.6, 2.97, 27.53], [-2.12, 5.47, 39.0], [-21.45, 0.78, 38.27], [-2.12, 4.32, 36.51], [-4.27, 2.48, 36.41], [-4.26, 1.25, 34.18], [-2.11, 5.7, 34.06], [-4.2, 2.83, 32.19], [-2.07, 4.21, 31.97], [-0.05, 1.94, 29.75], [-1.85, 5.36, 29.69], [-2.18, 3.75, 26.49], [-0.2, 2.1, 26.75], [-6.42, 5.47, 39.0], [-4.27, 0.78, 38.27], [-6.42, 4.32, 36.51], [-8.56, 2.48, 36.41], [-8.56, 1.25, 34.18], [-6.41, 5.7, 34.06], [-8.6, 2.69, 32.09], [-6.45, 4.0, 32.16], [-4.14, 1.13, 30.01], [-6.45, 5.27, 29.92], [-6.31, 3.89, 27.8], [-4.19, 2.55, 27.59], [-10.71, 5.47, 39.0], [-8.56, 0.78, 38.27], [-10.71, 4.32, 36.51], [-12.86, 2.48, 36.41], [-12.85, 1.25, 34.18], [-10.7, 5.7, 34.06], [-12.84, 2.75, 32.11], [-10.7, 4.1, 32.07], [-8.49, 1.54, 29.51], [-10.7, 5.4, 29.83], [-10.94, 3.96, 27.73], [-8.56, 3.36, 26.83]], "largest_force_eV_per_A": 0.038}, "notes_on_the_results": {"warnings": ["Cu₂SnTe₃ has few states at its Fermi level, which its faces, strain or doping can therefore move, and it's calculated without spin–orbit coupling. On this k-mesh its slab shows a gap of 0.13 eV, within which that level is unsure, and the standard errors allow half of it."]}, "run_times": ["structure search with the learned potential PET-MAD and D3 (252 atoms): 663 s on 16 vCPUs (AMD EPYC).", "r²SCAN+rVV10 potentials and edges of a bulk crystal in our DFT code (8 atoms): 5 s on 16 vCPUs (AMD EPYC).", "HSE06 band edges of a bulk crystal in our DFT code (8 atoms): 9 s on 16 vCPUs (AMD EPYC).", "r²SCAN+rVV10 relaxation of a slab in our DFT code, 5 runs (60 to 252 atoms): 64 to 1,881 s each on 16 vCPUs (AMD EPYC).", "r²SCAN+rVV10 single point of a slab in our DFT code, 4 runs (192 to 252 atoms): 102 to 718 s each on 60 vCPUs (AMD EPYC, Intel Xeon).", "r²SCAN+rVV10 single point of a slab in our DFT code (60 atoms): 155 s on 16 vCPUs (AMD EPYC)."]}